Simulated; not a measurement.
{"film": "amorphous In–Ga–Sn oxide (In:Ga:Sn = 4:1:1)", "defect": "an oxygen vacancy", "series": "Oxygen vacancies in amorphous In–Ga–Sn oxide (In:Ga:Sn = 4:1:1), from site to site", "method": "Plane-wave PAW DFT in our DFT code, at the one k-point (¼, ¼, ¼) and at the film's own fixed lattice. r²SCAN found the structures, with the middle of a smooth cutoff at 330 eV in the searches and then at 540 eV. HSE06, DD-PBE0 and HISS are single points at those structures, at 510 eV. DD-PBE0 has 1/ε∞ = 0.254 of exact exchange, by the film's calculated ε∞, and HISS is a double range-separated hybrid. An even number of electrons was relaxed without spin, and then tested for a lower magnetic state in r²SCAN, but in the hybrids only at saddles with a narrow gap. \"HSE06, relaxed\" is no single point, but has each structure converged again in HSE06. At each charge DFT relaxed starting structures about the site, and for a full shell that stayed there a learned potential proposed more. The lowest form at the site was taken, which needn't be the lowest in the cell. Where hops were searched, it then settled, step by step, into any lower minimum that it reaches with its electrons kept, either over less than 0.2 eV or, if that minimum is no hop away, by a way no higher than its lowest hop. Values are for the settled form unless they say otherwise. A vacancy lies at that O site of the perfect film which is left over when all O are matched to those by the least movement, so it can move while trapped electrons stay on some of the same metals. An ionised one often settles at another site, and its main level then includes that move. Annealing, which wasn't done, would let an ionised one find lower sites and the glass close up further about it, and so raise its levels. Where no other start held two electrons, some moved metals or an O by 1 to 3 Å to make room for them, and how fast such a form arises is unknown. A hop moves an O or H by over 1.5 Å to another site, or changes what an H is bonded to. It keeps any trapped electrons at every minimum and saddle on its way, and in r²SCAN has a barrier back of at least 0.15 eV. Its barrier is r²SCAN's highest saddle over the start, with no zero-point energy or correction for images. Where it has several, those within 0.1 eV of that one were tested too, and some lower ones, as where its prefactor is large. Its rate adds the waiting time over any of them that lengthens the wait by a quarter or more in some method. An untested one may still be the slowest. A rate is along that one way, and counts no time in any minimum but the start. A hop's end may fall further. A single hop may be undone, so these aren't the activation energies of diffusion. Climbing-image nudged elastic bands (NEBs) ran towards the likeliest neighbouring minima. A saddle was sought at each hump, and any that converged was relaxed down both sides, until saddles, or NEBs with no hump, joined the two ends, or a few rounds had run. The lowest hops found are given, with each sort of end in turn. Rates are from harmonic transition-state theory with quantum modes and no thermal expansion, times Skodje and Truhlar's tunnelling factor for a parabolic barrier. A prefactor is one saddle's rate divided by exp(−barrier/kT), so it includes the zero-point energy, which the barrier leaves out. Every method's rate has r²SCAN's prefactor, in which any other mode within 15 cm⁻¹ of zero counts as 15. The modes are the whole cell's, at the lower cutoff. Structures and charges are r²SCAN's. A metal counts as bonded to O and to H within 2.65 and 2.45 Å for In, 2.35 and 2.2 Å for Ga and 2.6 and 2.35 Å for Sn. A bond to O is broken or made if it passes that by 0.15 Å on both sides. Coordinates are in Å from the O, the vacant site, the H or the middle of two H.", "film's_making": "The film is modelled by 6 cubic and periodic cells of 155 atoms, with no surface and no hydrogen of their own. They're fully oxidised (In at +3, Ga at +3, Sn at +4), so no cation dopes them, and they have no carriers. A learned potential cooled each from a melt, at 30 K/ps from 1,900 to 700 K, at no pressure. Its cations began mixed at random, and cells so small can't show whether they would separate. r²SCAN relaxed the cells to zero pressure, though a cube keeps a shear stress, mostly of 1 to 2 GPa, and aged them: it put a vacancy (neutral, and +2) or a proton at each O, or a hydride beside each metal atom, relaxed, undid that and relaxed again, and kept forms that were over 0.04 eV lower with no O–O or metal–metal bond. A wider search can still find lower ones. A sputtered or ALD film isn't made so, and its structure may differ.", "known_errors": "A random sample of defects was repeated, across some tens of amorphous oxides of In or Sn with various other cations. At the same structures, 55 r²SCAN barriers differed in VASP by 0.04 eV (root mean square; 5% of their mean). Against the RPA at the same structures, 227 barriers differed by 14% of their mean in r²SCAN, 8% in HSE06, 7% in DD-PBE0 and 18% in HISS (root mean squares). On average r²SCAN's were 7% lower, and HISS's 7% higher. The following tests are of the same methods in amorphous In–Ga–Zn oxides, and not in this film. At 34 sites r²SCAN's search was repeated with twice the effort and another seed. Of their 50 lowest barriers, 37 stayed within 0.05 eV. The rest moved by a median of 24%, and three several-fold, mostly as the defect began in another form. At the full cutoff and with opposite finite differences, 12 hops' r²SCAN prefactors moved by 0.08 of a decade (root mean square; 20%), but the harmonic approximation itself wasn't tested. Converged again in cells eight times as large, in r²SCAN at the lower cutoff, 61 barriers moved by 0.10 eV (root mean square; 12% of their mean), and most where the defect rearranges the film widely. Nine more had saddles whose filled level lay over r²SCAN's conduction edge or within 0.3 eV of it, and at least four of those ionised. Even with their electrons kept at the defect, the nine fell by 25% on average (17% in HSE06 at those structures), and two by over 75%. ", "lab_check": "Nothing that this method gives for defects in this film has been checked against measurements. Against six measured amorphous oxides with Sn or Mg, HSE06's gaps were on average 31% too narrow, and HISS's and DD-PBE0's 12 and 15% off (root mean squares). What follows is of the same method in oxides of In, Ga and Zn alone. We found no measured barrier or rate that is known to be this defect's, so these values are unchecked. Models of films' anneals and transistors' drift that were built on like calculations have missed their tests against measurements.", "cell": {"atoms": "In40 Ga10 Sn10 O95", "side_Å": 12.58, "film's_density_g/cm³": 6.61}, "site": "cell 1, site 86 (In2Sn), an O that was chosen at random, apart from its cell's others, but its defect then led to a lower form of the cell, in which it needn't be a typical one", "charges": [{"charge": "+2", "start": {"vacant_O_site_in_the_perfect_film": {"its_metals_(and_how_many_O_each_has)": "Sn at 1.94 Å (4 O), In at 2.15 Å (4 O), In at 2.15 Å (6 O)", "Bader_charge_e": -1.27, "electron's_potential_energy_over_the_mean_at_O_eV": -0.49}}, "search": "13 relaxations at neighbouring places, 28 NEBs and 31 saddles, after pooling with another search in this cell", "hops": [{"hop": "the vacancy moves", "saddles_on_the_way": 3, "at_the_highest": "a rearrangement on the way", "film's_change": {"furthest_move": "O by 2.81 Å", "move_over_0.5_Å": "11 O, 1 Sn, 3 In and 2 Ga", "bonds_broken": "7 In–O, 1 Ga–O and 1 Sn–O", "bonds_made": "6 In–O, 3 Ga–O and 2 Sn–O"}, "saddle": {"its_unstable_mode_moves_most": "Sn", "moving_O's_metals": "Ga at 1.98 Å (5 O), In at 2.14 Å (5 O), In at 2.16 Å (5 O)", "atoms_within_3.5_Å_of_the_moving_O_xyz": "O 0.00 0.00 0.00; Ga 1.98 0.11 0.04; In -1.37 -1.59 -0.44; In -1.44 1.40 0.82; O 1.62 0.38 1.97; O 1.97 -1.47 -1.13; O -2.77 0.17 -0.25; Sn 0.51 -1.21 2.47; In 0.29 2.03 -1.90; O -1.37 -1.74 1.85; O 2.31 1.57 -1.17; O -0.73 2.97 -0.35; O 0.42 0.28 -3.04", "imaginary_wavenumber_cm⁻¹": 110}, "end": {"metals_about_the_emptied_site": "In3"}, "end_over_the_start_eV": {"r²SCAN": 0.13, "HSE06": 0.66, "DD-PBE0": 0.69, "HISS": 1.34}, "barrier_eV": {"r²SCAN": 0.89, "HSE06": 1.13, "DD-PBE0": 1.16, "HISS": 1.53, "HSE06, relaxed": 1.13}, "barrier's_range_across_methods": {"eV": 0.63, "percent_of_their_mean": 54}, "zero-point_change_eV": -0.11, "other_saddles_that_slow_it": [{"over_r²SCAN's_highest_eV": {"r²SCAN": -0.03, "HSE06": 0.13, "DD-PBE0": 0.14, "HISS": 0.29}, "imaginary_wavenumber_cm⁻¹": 110, "zero-point_change_eV": -0.17, "prefactor_THz": {"100 °C": 11000.0, "250 °C": 5400.0, "400 °C": 4000.0}}], "rates": {"100 °C": {"prefactor_THz": 440.0, "log10_of_the_rate_per_second": {"r²SCAN": 2.6, "HSE06": -1.2, "DD-PBE0": -1.5, "HISS": -8.5, "HSE06, relaxed": -1.1}, "range_in_decades": 11.1}, "250 °C": {"prefactor_THz": 270.0, "log10_of_the_rate_per_second": {"r²SCAN": 5.8, "HSE06": 3.2, "DD-PBE0": 3.0, "HISS": -1.8, "HSE06, relaxed": 3.3}, "range_in_decades": 7.6}, "400 °C": {"prefactor_THz": 220.0, "log10_of_the_rate_per_second": {"r²SCAN": 7.6, "HSE06": 5.7, "DD-PBE0": 5.5, "HISS": 1.9, "HSE06, relaxed": 5.7}, "range_in_decades": 5.7}}, "notes": ["At the end, relaxing in HSE06 led to another structure, with a move of 1.0 Å, so that has no value.", "Its rates count the other saddle given too, while the barrier and the prefactor beside them are those of r²SCAN's highest alone. A height over it is from single points at both saddles, as the search left them, with spin tested only at a narrow gap. Relaxed HSE06 takes HSE06's."]}, {"hop": "the vacancy moves", "saddles_on_the_way": 3, "at_the_highest": "a rearrangement on the way", "film's_change": {"furthest_move": "Sn by 2.27 Å", "move_over_0.5_Å": "1 Sn, 7 O, 1 Ga and 2 In", "bonds_broken": "3 In–O, 2 Ga–O and 2 Sn–O", "bonds_made": "4 In–O, 1 Ga–O and 3 Sn–O"}, "saddle": {"its_unstable_mode_moves_most": "Sn", "moving_O's_metals": "In at 2.06 Å (4 O), In at 2.17 Å (6 O), In at 2.39 Å (6 O)", "atoms_within_3.5_Å_of_the_moving_O_xyz": "O 0.00 0.00 0.00; In 1.85 0.51 0.77; In -1.18 -1.52 1.01; In -1.81 1.56 0.06; O -1.36 -1.79 -1.38; Sn -0.70 -0.21 -2.63; O -0.31 2.71 -0.69; O -2.51 0.11 1.42; O -1.94 1.13 -2.02; O -0.56 -1.41 3.03; O 1.92 -2.55 -1.15; O 3.19 -1.04 0.70; O 2.44 2.39 0.44; O 0.15 -3.31 1.03; O 1.50 0.86 3.01", "imaginary_wavenumber_cm⁻¹": 106}, "end": {"metals_about_the_emptied_site": "InGaSn"}, "end_over_the_start_eV": {"r²SCAN": -0.42, "HSE06": -0.05, "DD-PBE0": -0.03, "HISS": 0.38, "HSE06, relaxed": -0.04}, "barrier_eV": {"r²SCAN": 1.07, "HSE06": 1.48, "DD-PBE0": 1.5, "HISS": 1.98, "HSE06, relaxed": 1.48}, "barrier's_range_across_methods": {"eV": 0.91, "percent_of_their_mean": 61}, "zero-point_change_eV": -0.15, "rates": {"100 °C": {"prefactor_THz": 650.0, "log10_of_the_rate_per_second": {"r²SCAN": 0.4, "HSE06": -5.1, "DD-PBE0": -5.4, "HISS": -12.0, "HSE06, relaxed": -5.2}, "range_in_decades": 12.3}, "250 °C": {"prefactor_THz": 330.0, "log10_of_the_rate_per_second": {"r²SCAN": 4.2, "HSE06": 0.3, "DD-PBE0": 0.1, "HISS": -4.6, "HSE06, relaxed": 0.3}, "range_in_decades": 8.8}, "400 °C": {"prefactor_THz": 250.0, "log10_of_the_rate_per_second": {"r²SCAN": 6.4, "HSE06": 3.3, "DD-PBE0": 3.2, "HISS": -0.5, "HSE06, relaxed": 3.3}, "range_in_decades": 6.8}}}, {"hop": "the vacancy moves", "saddles_on_the_way": 2, "film's_change": {"furthest_move": "O by 3.31 Å", "move_over_0.5_Å": "9 O, 1 Sn, 2 Ga and 3 In", "bonds_broken": "7 In–O, 2 Ga–O and 3 Sn–O", "bonds_made": "4 In–O, 2 Ga–O and 2 Sn–O"}, "saddle": {"its_unstable_mode_moves_most": "Sn", "moving_O's_metals": "Ga at 1.90 Å (4 O), Sn at 2.09 Å (6 O), In at 2.18 Å (5 O)", "atoms_within_3.5_Å_of_the_moving_O_xyz": "O 0.00 0.00 0.00; Ga 1.08 -1.05 1.16; Sn -0.64 0.20 -1.98; In 1.13 1.85 0.29; O 2.15 0.42 1.39; O 0.03 2.17 -1.59; O -2.55 0.41 -0.99; O -1.57 -2.54 0.21; Sn -2.64 1.34 0.74; O 0.24 -1.76 2.63; O -1.45 -1.53 -2.47; O 2.01 -2.51 0.70; O 1.03 -0.09 -3.15; O 2.58 1.70 -1.34; In -1.82 -1.91 2.15", "imaginary_wavenumber_cm⁻¹": 49}, "end": {"metals_about_the_emptied_site": "In2GaSn"}, "end_over_the_start_eV": {"r²SCAN": 0.32, "HSE06": 0.51, "DD-PBE0": 0.53, "HISS": 0.77, "HSE06, relaxed": 0.51}, "barrier_eV": {"r²SCAN": 1.29, "HSE06": 1.6, "DD-PBE0": 1.61, "HISS": 1.99, "HSE06, relaxed": 1.59}, "barrier's_range_across_methods": {"eV": 0.7, "percent_of_their_mean": 43}, "zero-point_change_eV": -0.13, "rates": {"100 °C": {"prefactor_THz": 1000.0, "log10_of_the_rate_per_second": {"r²SCAN": -2.4, "HSE06": -6.5, "DD-PBE0": -6.8, "HISS": -11.8, "HSE06, relaxed": -6.5}, "range_in_decades": 9.4}, "250 °C": {"prefactor_THz": 600.0, "log10_of_the_rate_per_second": {"r²SCAN": 2.4, "HSE06": -0.6, "DD-PBE0": -0.8, "HISS": -4.4, "HSE06, relaxed": -0.6}, "range_in_decades": 6.7}, "400 °C": {"prefactor_THz": 480.0, "log10_of_the_rate_per_second": {"r²SCAN": 5.0, "HSE06": 2.7, "DD-PBE0": 2.6, "HISS": -0.2, "HSE06, relaxed": 2.8}, "range_in_decades": 5.2}}}, {"hop": "the vacancy moves", "saddles_on_the_way": 3, "film's_change": {"furthest_move": "Sn by 2.41 Å", "move_over_0.5_Å": "1 Sn, 6 O, 1 Ga and 1 In", "bonds_broken": "4 In–O, 1 Ga–O and 3 Sn–O", "bonds_made": "4 In–O, 1 Ga–O and 2 Sn–O"}, "saddle": {"its_unstable_mode_moves_most": "O", "moving_O's_metals": "Sn at 1.96 Å (5 O), In at 2.42 Å (6 O)", "atoms_within_3.5_Å_of_the_moving_O_xyz": "O 0.00 0.00 0.00; Sn -0.76 1.58 0.87; In -0.67 -1.87 1.38; O 2.27 -0.95 -1.40; In 2.49 1.35 -0.42; Sn 0.86 -0.26 -2.72; O -0.36 -2.84 -0.42; Ga 2.41 -1.57 0.39; O 1.21 1.61 -2.10; O 1.33 -1.87 1.82; O -0.56 2.87 -0.76; O -0.52 1.01 2.89; O -2.33 -0.72 1.93; In -1.90 -2.12 -1.57; O -2.66 1.95 0.93; O 3.38 -0.05 0.78", "imaginary_wavenumber_cm⁻¹": 78}, "end": {"metals_about_the_emptied_site": "InSn2"}, "end_over_the_start_eV": {"r²SCAN": 1.24, "HSE06": 1.43, "DD-PBE0": 1.45, "HISS": 1.69, "HSE06, relaxed": 1.42}, "barrier_eV": {"r²SCAN": 1.45, "HSE06": 1.72, "DD-PBE0": 1.74, "HISS": 2.07, "HSE06, relaxed": 1.71}, "barrier's_range_across_methods": {"eV": 0.62, "percent_of_their_mean": 36}, "zero-point_change_eV": -0.11, "rates": {"100 °C": {"prefactor_THz": 310.0, "log10_of_the_rate_per_second": {"r²SCAN": -5.1, "HSE06": -8.7, "DD-PBE0": -8.9, "HISS": -13.5, "HSE06, relaxed": -8.6}, "range_in_decades": 8.3}, "250 °C": {"prefactor_THz": 200.0, "log10_of_the_rate_per_second": {"r²SCAN": 0.3, "HSE06": -2.3, "DD-PBE0": -2.4, "HISS": -5.6, "HSE06, relaxed": -2.2}, "range_in_decades": 5.9}, "400 °C": {"prefactor_THz": 170.0, "log10_of_the_rate_per_second": {"r²SCAN": 3.4, "HSE06": 1.3, "DD-PBE0": 1.2, "HISS": -1.3, "HSE06, relaxed": 1.4}, "range_in_decades": 4.6}}}]}, {"charge": "0", "start": {"vacant_O_site_in_the_perfect_film,_which_isn't_the_chosen_one": {"its_metals_(and_how_many_O_each_has)": "Sn at 1.91 Å (4 O), In at 2.07 Å (6 O), In at 2.18 Å (6 O)", "Bader_charge_e": -1.27, "electron's_potential_energy_over_the_mean_at_O_eV": -0.27}, "trapped_electrons": {"of_the_highest_filled_level": "Sn with 3 O has 27% (and gains 0.95 e)"}}, "search": "21 relaxations at neighbouring places, 24 NEBs and 31 saddles", "ionising": "It can give electrons to the conduction band. In r²SCAN the lowest such way found has its top 0.83 eV over the start. That is only an upper bound, and has no rate, since the band lies well over its true edge at this k-point. That way is lower than any hop that was found at this charge, so in r²SCAN it would probably ionise first.", "hops": [{"hop": "the vacancy moves", "saddles_on_the_way": 5, "film's_change": {"furthest_move": "O by 3.43 Å", "move_over_0.5_Å": "3 O", "bonds_broken": "5 In–O, 1 Ga–O and 1 Sn–O", "bonds_made": "4 In–O, 1 Ga–O and 1 Sn–O"}, "saddle": {"its_unstable_mode_moves_most": "O", "moving_O's_metals": "In at 2.12 Å (4 O), Sn at 2.19 Å (4 O), Sn at 2.33 Å (5 O)", "atoms_within_3.5_Å_of_the_moving_O_xyz": "O 0.00 0.00 0.00; In 0.41 -0.85 1.90; Sn -1.25 -1.01 -1.49; Sn -0.32 2.15 0.85; O 2.39 0.61 -0.92; O -2.22 1.64 0.23; O -1.58 -1.25 1.92; In 1.86 -1.01 -2.06; O -0.19 2.87 -1.04; O -1.37 0.54 -2.79; O -3.07 -0.73 -0.84; In -3.15 0.04 1.19", "imaginary_wavenumber_cm⁻¹": 321}, "end": {"trapped_electrons": {"of_the_highest_filled_level": "Sn with 5 O has 18% (and gains 0.72 e), In with 3 O has 15% (and gains 0.40 e)", "closest_of_those_metals": "Sn–In at 2.97 Å, against 3.47 in the perfect film"}, "metals_about_the_emptied_site": "In2Sn"}, "end_over_the_start_eV": {"r²SCAN": 0.55, "HSE06": 0.58, "DD-PBE0": 0.58, "HISS": 0.62, "HSE06, relaxed": 0.56}, "barrier_eV": {"r²SCAN": 2.91, "HSE06": 3.2, "DD-PBE0": 3.25, "HISS": 3.73, "HSE06, relaxed": 3.19}, "barrier's_range_across_methods": {"eV": 0.82, "percent_of_their_mean": 25}, "zero-point_change_eV": -0.06, "rates": {"100 °C": {"prefactor_THz": 87.0, "log10_of_the_rate_per_second": {"r²SCAN": -25.4, "HSE06": -29.3, "DD-PBE0": -30.0, "HISS": -36.5, "HSE06, relaxed": -29.2}, "range_in_decades": 11.1}, "250 °C": {"prefactor_THz": 68.0, "log10_of_the_rate_per_second": {"r²SCAN": -14.2, "HSE06": -17.0, "DD-PBE0": -17.5, "HISS": -22.1, "HSE06, relaxed": -16.9}, "range_in_decades": 7.9}, "400 °C": {"prefactor_THz": 61.0, "log10_of_the_rate_per_second": {"r²SCAN": -8.0, "HSE06": -10.2, "DD-PBE0": -10.6, "HISS": -14.2, "HSE06, relaxed": -10.1}, "range_in_decades": 6.1}}}], "notes": ["The search went on past any minimum in which its electrons stayed on the same two metals, or in the same lone pair of a Sn, Sb or Ge, and counted that as its own site."]}], "note_on_the_runs": "A run of rough relaxations has up to four, with the time of all and the steps of the longest.", "run_times": ["rough r²SCAN relaxations of a search, in our DFT code, 31 runs (154 atoms): 107 to 1,317 s each on 4 vCPUs (AMD EPYC, AMD EPYC 9755, Intel Xeon).", "rough r²SCAN bands, with their saddles and descents, in our DFT code, 168 runs (154 atoms): 155 to 5,795 s each on 4 vCPUs (AMD EPYC, AMD EPYC 9755, Intel Xeon).", "r²SCAN saddle search and single point, in our DFT code, 6 runs (154 atoms): 254 to 546 s each on 8 vCPUs (AMD EPYC, AMD EPYC 9755, Intel Xeon).", "a rough r²SCAN saddle and its descents, in our DFT code, 3 runs (154 atoms): 604 to 700 s each on 4 vCPUs (Intel Xeon).", "single points in HSE06, DD-PBE0, HISS, with the search for lower states, in our DFT code, 10 runs (154 atoms): 36 to 173 s each on one H100.", "HSE06 saddle search and single point, in our DFT code, 5 runs (154 atoms): 29 to 41 s each on one H100.", "r²SCAN relaxation and single point, in our DFT code, 5 runs (154 atoms): 374 to 606 s each on 8 vCPUs (AMD EPYC 9755, Intel Xeon).", "HSE06 relaxation and single point, in our DFT code, 5 runs (154 atoms): 21 to 34 s each on one H100.", "the whole cell's rough r²SCAN force constants, by finite differences, in our DFT code, 8 runs (154 atoms): 144 to 197 s each on one H100.", "single points in r²SCAN, HSE06, DD-PBE0, HISS, with the search for lower states, in our DFT code, 4 runs (154 atoms): 43 to 59 s each on one H100."]}